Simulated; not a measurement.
{"film": "amorphous In–Zn oxide (In:Zn = 1:2)", "defect": "one H in an oxygen vacancy", "series": "Single H atoms in oxygen vacancies in amorphous In–Zn oxide (In:Zn = 1:2), from site to site", "method": "Plane-wave PAW DFT in our DFT code, at the one k-point (¼, ¼, ¼) and at the film's own fixed lattice. r²SCAN found the structures, with the middle of a smooth cutoff at 330 eV in the searches and then at 540 eV. HSE06, DD-PBE0 and HISS are single points at those structures, at 510 eV. DD-PBE0 has 1/ε∞ = 0.249 of exact exchange, by the film's calculated ε∞, and HISS is a double range-separated hybrid. An even number of electrons was relaxed without spin, and then tested for a lower magnetic state in r²SCAN, but in the hybrids only at saddles with a narrow gap. \"HSE06, relaxed\" is no single point, but has each structure converged again in HSE06. At each charge DFT relaxed starting structures about the site, and for a full shell that stayed there a learned potential proposed more. The lowest form at the site was taken, which needn't be the lowest in the cell. Where hops were searched, it then settled, step by step, into any lower minimum that it reaches with its electrons kept, either over less than 0.2 eV or, if that minimum is no hop away, by a way no higher than its lowest hop. Values are for the settled form unless they say otherwise. Only forms with the H on metal were searched, and a hydroxyl beside trapped electrons may lie lower. Further electrons count as the defect's if a metal within 4.2 Å of the H has a good share of them, so their trap may be a new bond beside it. Some starts at −1 moved metals or an O by 1 to 3 Å to make room for one, and how fast such a form arises is unknown. The learned potential followed up only the first round of those starts, and only where that gave a new or lower form. A hop moves an O or H by over 1.5 Å to another site, or changes what an H is bonded to. It keeps any trapped electrons at every minimum and saddle on its way, and in r²SCAN has a barrier back of at least 0.15 eV. Its barrier is r²SCAN's highest saddle over the start, with no zero-point energy or correction for images. Where it has several, those within 0.1 eV of that one were tested too, and some lower ones, as where its prefactor is large. Its rate adds the waiting time over any of them that lengthens the wait by a quarter or more in some method. An untested one may still be the slowest. A rate is along that one way, and counts no time in any minimum but the start. A hop's end may fall further. A single hop may be undone, so these aren't the activation energies of diffusion. Climbing-image nudged elastic bands (NEBs) ran towards the likeliest neighbouring minima. A saddle was sought at each hump, and any that converged was relaxed down both sides, until saddles, or NEBs with no hump, joined the two ends, or a few rounds had run. The lowest hops found are given, with each sort of end in turn. Rates are from harmonic transition-state theory with quantum modes and no thermal expansion, times Skodje and Truhlar's tunnelling factor for a parabolic barrier. A prefactor is one saddle's rate divided by exp(−barrier/kT), so it includes the zero-point energy, which the barrier leaves out. Every method's rate has r²SCAN's prefactor, in which any other mode within 15 cm⁻¹ of zero counts as 15. The modes are the whole cell's, at the lower cutoff. Structures and charges are r²SCAN's. In, Ga and Zn count as bonded to O within 2.65, 2.35 and 2.5 Å, and to H within 2.45, 2.2 and 2.25. A bond to O is broken or made if it passes that by 0.15 Å on both sides. Coordinates are in Å from the O, the vacant site, the H or the middle of two H.", "film's_making": "The film is modelled by 7 cubic, periodic and stoichiometric cells of 156 atoms, with no surface and no hydrogen of their own. A learned potential cooled each from a melt, at 10 K/ps from 1,900 to 700 K, at no pressure. 1 more of this film's cells was dropped for beginning to crystallise. r²SCAN relaxed the cells to zero pressure, though a cube keeps a shear stress of about 1 GPa, and aged them: it put a vacancy (neutral, and +2) or a proton at each O, or a hydride beside each metal atom, relaxed, undid that and relaxed again, and kept any form that was over 0.04 eV lower with no O–O or metal–metal bond. A wider search can still find lower ones. A sputtered or ALD film isn't made so, and its structure may differ.", "known_errors": "At 34 sites r²SCAN's search was repeated with twice the effort and another seed. Of their 50 lowest barriers, 37 stayed within 0.05 eV. The rest moved by a median of 24%, and three several-fold, mostly as the defect began in another form. At the full cutoff and with opposite finite differences, 12 hops' r²SCAN prefactors moved by 0.08 of a decade (root mean square; 20%), but the harmonic approximation itself wasn't tested. Converged again in cells eight times as large, in r²SCAN at the lower cutoff, 61 barriers moved by 0.10 eV (root mean square; 12% of their mean), and most where the defect rearranges the film widely. Nine more had saddles whose filled level lay over r²SCAN's conduction edge or within 0.3 eV of it, and at least four of those ionised. Even with their electrons kept at the defect, the nine fell by 25% on average (17% in HSE06 at those structures), and two by over 75%. At the same structures, 31 r²SCAN barriers differed in VASP by 0.05 eV (root mean square; 6%). Against the RPA at the same structures, 36 barriers of defects with H were on average 12% lower in r²SCAN, and 7 to 8% in HSE06 and DD-PBE0, while HISS's scattered by 12%. For 24 of bare vacancies, the root mean square difference was 5% in HSE06 and DD-PBE0, 10% in r²SCAN and 14% in HISS.", "lab_check": "We found no measured barrier or rate that is known to be this defect's, so these values are unchecked. Models of films' anneals and transistors' drift that were built on like calculations have missed their tests against measurements.", "cell": {"atoms": "In24 Zn48 O84", "side_Å": 12.48, "film's_density_g/cm³": 6.17}, "site": "cell 5, site 74 (InZn3), an O that was chosen at random, apart from its cell's others", "charges": [{"charge": "+1", "start": {"vacant_O_site_in_the_perfect_film": {"its_metals_(and_how_many_O_each_has)": "Zn at 1.92 Å (4 O), Zn at 1.99 Å (4 O), Zn at 2.08 Å (5 O), In at 2.10 Å (4 O)", "electron's_potential_energy_over_the_mean_at_O_eV": -0.4}, "hydrogen_is": "H on metal", "hydrogen": [{"nearest_O_Å": 2.458, "its_metals": "Zn at 1.68 Å (3 O), In at 1.87 Å (4 O), Zn at 1.97 Å (4 O)", "Bader_charge_e": -0.43}]}, "search": "60 relaxations at neighbouring places, 37 NEBs and 48 saddles", "hops": [{"hop": "from H on metal to a hydroxyl", "saddles_on_the_way": 1, "H_moves_Å": [1.76], "film's_change": {"furthest_move": "Zn by 0.38 Å", "bonds_broken": "1 In–O"}, "saddle": {"its_unstable_mode_moves_most": "H", "hydrogen": [{"nearest_O_Å": 1.437, "next_O_Å": 2.85, "between_those_O_Å": 3.05, "nearest_O's_metals": "Zn at 1.89 Å (4 O), In at 2.14 Å (5 O), In at 2.18 Å (6 O)", "its_metals": "Zn at 1.79 Å (3 O), In at 1.99 Å (3 O)", "Bader_charge_e": -0.06}], "imaginary_wavenumber_cm⁻¹": 1085}, "end": {"hydrogen_is": "a hydroxyl", "hydrogen": [{"nearest_O_Å": 0.992, "next_O_Å": 2.78, "between_those_O_Å": 2.92, "nearest_O's_metals": "Zn at 1.93 Å (4 O), In at 2.20 Å (5 O), In at 2.25 Å (6 O)", "Bader_charge_e": 0.49}], "trapped_electrons": {"of_the_highest_filled_level": "Zn with 3 O has 14% (and gains 0.41 e), In with 3 O has 13% (and gains 0.59 e)", "closest_of_those_metals": "Zn–In at 2.68 Å, against 3.44 in the perfect film"}}, "end_over_the_start_eV": {"r²SCAN": -0.01, "HSE06": -0.11, "DD-PBE0": -0.11, "HISS": -0.02, "HSE06, relaxed": -0.11}, "barrier's_range_across_methods": {"eV": 0.15, "percent_of_their_mean": 25}, "zero-point_change_eV": -0.07, "rates": {"100 °C": {"prefactor_THz": 97.0, "log10_of_the_rate_per_second": {"r²SCAN": 6.4, "HSE06": 6.1, "DD-PBE0": 6.1, "HISS": 4.3, "HSE06, relaxed": 6.1}, "range_in_decades": 2.0, "H's_rate_over_D's": 3.1}, "250 °C": {"prefactor_THz": 41.0, "log10_of_the_rate_per_second": {"r²SCAN": 8.2, "HSE06": 8.0, "DD-PBE0": 8.0, "HISS": 6.7, "HSE06, relaxed": 8.0}, "range_in_decades": 1.4, "H's_rate_over_D's": 2.1}, "400 °C": {"prefactor_THz": 29.0, "log10_of_the_rate_per_second": {"r²SCAN": 9.2, "HSE06": 9.1, "DD-PBE0": 9.1, "HISS": 8.1, "HSE06, relaxed": 9.1}, "range_in_decades": 1.1, "H's_rate_over_D's": 1.7}}}, {"hop": "H moves among the metals", "saddles_on_the_way": 3, "H_moves_Å": [2.53], "film's_change": {"furthest_move": "O by 1.99 Å", "move_over_0.5_Å": "5 O and 3 Zn", "bonds_broken": "4 In–O and 5 Zn–O", "bonds_made": "1 In–O and 5 Zn–O"}, "saddle": {"its_unstable_mode_moves_most": "O", "hydrogen": [{"nearest_O_Å": 2.615, "its_metals": "Zn at 1.69 Å (4 O), In at 2.06 Å (4 O)", "Bader_charge_e": -0.45}], "moving_O's_metals": "Zn at 1.91 Å (4 O), Zn at 1.93 Å (4 O), In at 2.12 Å (6 O)", "atoms_within_3.5_Å_of_the_moving_O_xyz": "O 0.00 0.00 0.00; Zn 0.45 0.63 -1.75; Zn -1.77 -0.15 0.75; In 0.84 -1.46 1.28; O -1.38 -1.91 1.57; Zn -0.13 -2.12 -1.96; Zn 1.98 2.15 0.30; O 2.27 1.30 -1.43; O 1.33 -1.04 -2.52; O 0.37 -3.02 -0.29; O -1.93 1.50 1.87; O 2.89 -0.89 0.64; Zn 2.92 -0.68 -1.30; O -1.97 -0.84 -2.47; O 0.36 3.32 0.29; O -3.32 0.48 -0.28; O 0.97 -0.58 3.24; O -0.78 1.47 -3.08", "imaginary_wavenumber_cm⁻¹": 61}, "end": {"hydrogen_is": "H on metal", "hydrogen": [{"nearest_O_Å": 2.459, "its_metals": "Zn at 1.62 Å (3 O), In at 2.34 Å (4 O)", "Bader_charge_e": -0.45}]}, "end_over_the_start_eV": {"r²SCAN": 0.94, "HSE06": 0.99, "DD-PBE0": 0.98, "HISS": 1.11, "HSE06, relaxed": 0.98}, "barrier's_range_across_methods": {"eV": 0.2, "percent_of_their_mean": 17}, "zero-point_change_eV": -0.05, "other_saddles_that_slow_it": [{"over_r²SCAN's_highest_eV": {"r²SCAN": -0.04, "HSE06": -0.06, "DD-PBE0": -0.06, "HISS": -0.08}, "imaginary_wavenumber_cm⁻¹": 88, "zero-point_change_eV": -0.05, "prefactor_THz": {"100 °C": 140.0, "250 °C": 110.0, "400 °C": 95.0}}], "rates": {"100 °C": {"prefactor_THz": 100.0, "log10_of_the_rate_per_second": {"r²SCAN": -0.8, "HSE06": -1.5, "DD-PBE0": -1.5, "HISS": -3.4, "HSE06, relaxed": -1.4}, "range_in_decades": 2.6, "H's_rate_over_D's": 1.1}, "250 °C": {"prefactor_THz": 82.0, "log10_of_the_rate_per_second": {"r²SCAN": 3.3, "HSE06": 2.8, "DD-PBE0": 2.8, "HISS": 1.4, "HSE06, relaxed": 2.9}, "range_in_decades": 1.8, "H's_rate_over_D's": 1.1}, "400 °C": {"prefactor_THz": 75.0, "log10_of_the_rate_per_second": {"r²SCAN": 5.6, "HSE06": 5.2, "DD-PBE0": 5.2, "HISS": 4.1, "HSE06, relaxed": 5.2}, "range_in_decades": 1.4, "H's_rate_over_D's": 1.1}}, "notes": ["Its rates, and H's over D's (in r²SCAN), count the other saddle given too, while the barrier and the prefactor beside them are those of r²SCAN's highest alone. A height over it is from single points at both saddles, as the search left them, with spin tested only at a narrow gap. Relaxed HSE06 takes HSE06's."]}, {"hop": "from H on metal to a hydroxyl", "saddles_on_the_way": 2, "H_moves_Å": [3.75], "film's_change": {"furthest_move": "In by 0.44 Å", "bonds_broken": "1 In–O"}, "saddle": {"its_unstable_mode_moves_most": "H", "hydrogen": [{"nearest_O_Å": 1.494, "its_metals": "Zn at 1.95 Å (3 O), In at 2.22 Å (4 O)", "Bader_charge_e": 0.0}], "imaginary_wavenumber_cm⁻¹": 1343}, "end": {"hydrogen_is": "a hydroxyl", "hydrogen": [{"nearest_O_Å": 0.979, "next_O_Å": 1.95, "between_those_O_Å": 2.84, "nearest_O's_metals": "Zn at 1.95 Å (4 O), Zn at 2.10 Å (4 O), Zn at 2.17 Å (4 O)", "Bader_charge_e": 0.57}], "trapped_electrons": {"of_the_highest_filled_level": "Zn with 3 O has 16% (and gains 0.37 e), In with 4 O has 15% (and gains 0.54 e)", "closest_of_those_metals": "Zn–In at 2.61 Å, against 3.44 in the perfect film"}}, "end_over_the_start_eV": {"r²SCAN": -0.2, "HSE06": -0.22, "DD-PBE0": -0.21, "HISS": -0.01, "HSE06, relaxed": -0.22}, "barrier_eV": {"r²SCAN": 1.19, "HSE06": 1.31, "DD-PBE0": 1.32, "HISS": 1.59, "HSE06, relaxed": 1.31}, "barrier's_range_across_methods": {"eV": 0.4, "percent_of_their_mean": 30}, "zero-point_change_eV": -0.09, "rates": {"100 °C": {"prefactor_THz": 1300.0, "log10_of_the_rate_per_second": {"r²SCAN": -0.9, "HSE06": -2.6, "DD-PBE0": -2.7, "HISS": -6.3, "HSE06, relaxed": -2.5}, "range_in_decades": 5.4, "H's_rate_over_D's": 5.1}, "250 °C": {"prefactor_THz": 320.0, "log10_of_the_rate_per_second": {"r²SCAN": 3.1, "HSE06": 1.9, "DD-PBE0": 1.8, "HISS": -0.8, "HSE06, relaxed": 1.9}, "range_in_decades": 3.8, "H's_rate_over_D's": 2.4}, "400 °C": {"prefactor_THz": 190.0, "log10_of_the_rate_per_second": {"r²SCAN": 5.4, "HSE06": 4.5, "DD-PBE0": 4.4, "HISS": 2.4, "HSE06, relaxed": 4.5}, "range_in_decades": 3.0, "H's_rate_over_D's": 1.9}}}], "notes": ["It also shifts to and from a neighbouring place, over less than 0.2 eV and with too low a barrier back to count as a hop."]}], "note_on_the_runs": "A run of rough relaxations has up to four, with the time of all and the steps of the longest.", "run_times": ["rough r²SCAN relaxations of a search, in our DFT code, 9 runs (156 atoms): 203 to 489 s each on 8 vCPUs (AMD EPYC).", "rough r²SCAN bands, with their saddles and descents, in our DFT code, 37 runs (156 atoms): 171 to 1,012 s each on 8 vCPUs (AMD EPYC, Intel Xeon).", "rough r²SCAN relaxations of a search, in our DFT code, 9 runs (156 atoms): 426 to 575 s each on 4 vCPUs (AMD EPYC, Intel Xeon).", "r²SCAN saddle search and single point, in our DFT code, 3 runs (156 atoms): 196 to 621 s each on 8 vCPUs (AMD EPYC, Intel Xeon).", "single points in HSE06, DD-PBE0, HISS, with the search for lower states, in our DFT code, 6 runs (156 atoms): 37 to 59 s each on one H100.", "HSE06 saddle search and single point, in our DFT code, 3 runs (156 atoms): 26 to 31 s each on one H100.", "r²SCAN relaxation and single point, in our DFT code, 3 runs (156 atoms): 140 to 212 s each on 8 vCPUs (AMD EPYC).", "HSE06 relaxation and single point, in our DFT code, 3 runs (156 atoms): 22 to 26 s each on one H100.", "the whole cell's rough r²SCAN force constants, by finite differences, in our DFT code, 5 runs (156 atoms): 148 to 178 s each on one H100.", "single points in r²SCAN, HSE06, DD-PBE0, HISS, with the search for lower states, in our DFT code, 2 runs (156 atoms): 39 to 46 s each on one H100."]}